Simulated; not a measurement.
{"series": "Adsorption of the hydrides of Si, P, S and Cl on α-cristobalite SiO₂(101) with 4.9 Si–H per nm²", "what_changes": "the element", "about": "These values are gathered from the members' own records, and the series may have further members that aren't given here. A pair of members is compared in the methods that have both. The methods disagree on it if two put it in opposite orders, each by more than any stated margin, and it's otherwise too close to tell if one is within that margin. Signs are counted likewise. A percentage is null where the mean size is within the margin. Agreement between methods doesn't show that they're right.", "quantities": [{"quantity": "adsorption energy, in eV", "methods_and_checks": ["Plane-wave PAW DFT, with one adsorbate in a periodic slab's cell. A learned potential proposed the poses, r²SCAN+rVV10 relaxed the best, and the other functionals took its lowest structure, which they relaxed again on metals and left as it was elsewhere, so another form may be lower in them. Each value is for the lowest structure found in which the adsorbate stays whole, counted from the clean slab and the free adsorbate, and is negative for binding. A member that reacted in every start, or in effect in its lowest structure, is missing. Reactions weren't searched for and no barrier was calculated, so a member with no remark on a lower product may be only metastable too. Members can also differ in their cell, as each one's coverage shows, and unlike surfaces in their slab's thickness and in how fully they're ended."], "members": [{"member": "SiH4", "note": "0.6 per nm²; no bond to the surface; its class is unchecked against measurements", "r²SCAN+rVV10": -0.18, "rev-vdW-DF2": -0.16, "RPBE-D3": -0.18, "HSE06-D3": -0.24, "ωB97M-V": -0.21}, {"member": "PH3", "note": "0.6 per nm²; no bond to the surface; its class is unchecked against measurements", "r²SCAN+rVV10": -0.18, "rev-vdW-DF2": -0.16, "RPBE-D3": -0.19, "HSE06-D3": -0.24, "ωB97M-V": -0.2}, {"member": "H2S", "note": "0.6 per nm²; no bond to the surface; its class is unchecked against measurements", "r²SCAN+rVV10": -0.22, "rev-vdW-DF2": -0.19, "RPBE-D3": -0.24, "HSE06-D3": -0.26, "ωB97M-V": -0.23}, {"member": "HCl", "note": "0.6 per nm²; hydrogen-bonded; its class is unchecked against measurements", "r²SCAN+rVV10": -0.26, "rev-vdW-DF2": -0.23, "RPBE-D3": -0.24, "HSE06-D3": -0.27, "ωB97M-V": -0.25}], "agreement": {"margin": 0.05, "all methods": {"on_each_member's_sign": {"agree": 4, "disagree": 0}, "on_each_pair's_order": {"agree": 0, "disagree": 0, "too_close_to_tell": 6}}, "rev-vdW-DF2 against r²SCAN+rVV10": {"on_each_member's_sign": {"agree": 4, "disagree": 0}, "on_each_pair's_order": {"agree": 2, "disagree": 0, "too_close_to_tell": 4}, "mean_difference": 0.025, "mean_absolute_difference_as_percent_of_the_mean_size": 11.9, "mean_absolute_difference_in_changes_between_members_as_percent_of_their_mean_size": null}, "RPBE-D3 against r²SCAN+rVV10": {"on_each_member's_sign": {"agree": 4, "disagree": 0}, "on_each_pair's_order": {"agree": 1, "disagree": 0, "too_close_to_tell": 5}, "mean_difference": -0.0025, "mean_absolute_difference_as_percent_of_the_mean_size": 6.0, "mean_absolute_difference_in_changes_between_members_as_percent_of_their_mean_size": null}, "HSE06-D3 against r²SCAN+rVV10": {"on_each_member's_sign": {"agree": 4, "disagree": 0}, "on_each_pair's_order": {"agree": 0, "disagree": 0, "too_close_to_tell": 6}, "mean_difference": -0.0425, "mean_absolute_difference_as_percent_of_the_mean_size": 20.2, "mean_absolute_difference_in_changes_between_members_as_percent_of_their_mean_size": null}, "ωB97M-V against r²SCAN+rVV10": {"on_each_member's_sign": {"agree": 4, "disagree": 0}, "on_each_pair's_order": {"agree": 0, "disagree": 0, "too_close_to_tell": 6}, "mean_difference": -0.0125, "mean_absolute_difference_as_percent_of_the_mean_size": 8.3, "mean_absolute_difference_in_changes_between_members_as_percent_of_their_mean_size": null}}}]}